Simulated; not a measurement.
{"film": "amorphous InGaZnO₄ (cooled at 3 K/ps)", "defect": "one added F", "series": "Added F atoms in amorphous InGaZnO₄ (cooled at 3 K/ps), from site to site", "method": "Plane-wave PAW DFT in our DFT code, at the one k-point (¼, ¼, ¼) and at the film's own fixed lattice. r²SCAN found the structures, with the middle of a smooth cutoff at 330 eV in the searches and then at 540 eV. HSE06, DD-PBE0 and HISS are single points at those structures, at 510 eV. DD-PBE0 has 1/ε∞ = 0.275 of exact exchange, by the film's calculated ε∞, and HISS is a double range-separated hybrid. An even number of electrons was relaxed without spin, and then tested for a lower magnetic state in r²SCAN, but not in the hybrids. \"HSE06, relaxed\" is no single point, but has each structure converged again in HSE06. At each charge DFT relaxed starting structures about the site. Where a first round of those gave a form of the wanted sort, with an even number of electrons, a learned potential proposed more. The lowest form of that sort was taken, which needn't be the lowest in the cell. Where hops were searched, it then settled, step by step, into any lower minimum that it reaches with its charge kept, either over less than 0.2 eV or, if that minimum is no hop away, by a way no higher than its lowest hop. The film wasn't annealed about it. Only the ion F⁻ was searched, between the film's atoms or in the place of an O that it pushes out. The first starts lay within about 3.5 Å of the chosen O, and were followed wherever they relaxed to. A hop moves the defect by over 1.5 Å, or changes which anions are bonded to each other. It keeps its charge all the way, and in r²SCAN has a barrier back of at least 0.15 eV. Ways on which the charge leaves for a band weren't aimed at, and don't count. A move of under 2.5 Å counts only if the ion both loses a metal and gains one. Changing places with an O was hardly searched. A hop may only cross the void that it's in, and leaving that can take several times as much, so the lowest doesn't show how mobile it is. A hop's barrier is r²SCAN's highest saddle over the start, with no zero-point energy or correction for images. Where it has several, those within 0.1 eV of that one were tested too, and some lower ones, as where its prefactor is large. Its rate adds the waiting time over any of them that lengthens the wait by a quarter or more in some method. An untested one may still be the slowest. A rate is along that one way, and counts no time in any minimum but the start. A hop's end may fall further. A single hop may be undone, so these aren't the activation energies of diffusion. Climbing-image nudged elastic bands (NEBs) ran towards the likeliest neighbouring minima. A saddle was sought at each hump, and any that converged was relaxed down both sides, until saddles, or NEBs with no hump, joined the two ends, or a few rounds had run. The lowest hops found are given, with each sort of end in turn. Rates are from harmonic transition-state theory with quantum modes and no thermal expansion, times Skodje and Truhlar's tunnelling factor for a parabolic barrier. A prefactor is one saddle's rate divided by exp(−barrier/kT), so it includes the zero-point energy, which the barrier leaves out. Every method's rate has r²SCAN's prefactor, in which any other mode within 15 cm⁻¹ of zero counts as 15. The modes are the whole cell's, at the lower cutoff. Structures and charges are r²SCAN's. A way that was still unjoined after a few rounds of NEBs was dropped, unless those put it under every joined hop, in which case more were run. In, Ga and Zn count as bonded to O, F or N within 2.65, 2.35 and 2.5 Å, and to Cl within 0.35 more. Two anions are bonded within 2.1 Å, or 2.3 with Cl. A metal's count of O leaves out an added O₂. Its bond to O is broken or made if it passes that length by 0.15 Å on both sides.", "film's_making": "The film is modelled by 8 cubic, periodic and stoichiometric cells of 168 atoms, with no surface and no hydrogen of their own. A learned potential cooled each from a melt, at 3 K/ps from 1,900 to 700 K, at no pressure. r²SCAN relaxed the cells to zero pressure, though a cube keeps a shear stress of about 1 GPa, and aged them: it put a vacancy (neutral, and +2) or a proton at each O, or a hydride beside each metal atom, relaxed, undid that and relaxed again, and kept any form that was over 0.04 eV lower with no O–O or metal–metal bond. A wider search can still find lower ones. A sputtered or ALD film isn't made so, and its structure may differ.", "known_errors": "At 14 sites of seven such defects in two compositions, r²SCAN's search was repeated with about twice the starts and paths. Two, of F and Cl in an O's place, found lower starts and hadn't ended. Of the others' 14 lowest barriers, eight stayed within 0.05 eV, and six fell, by 3 to 23%, so a lower hop is often missed. Converged again in cells four times as large, in r²SCAN at the lower cutoff, 13 barriers moved by 0.06 eV (root mean square; 4% of their mean), and one of them by about 20%. Another, which moves 26 atoms, didn't converge there. At the same structures, 94 r²SCAN barriers, none of them O₂'s, differed in VASP by 0.05 eV (root mean square; 4% of their mean), and the oxide ion's by 9%. Against the RPA at the same structures, 131 barriers of F, Cl, N₂ and the oxide ion differed by 8% in r²SCAN, 4% in HSE06, 5% in DD-PBE0 and 14% in HISS (root mean squares, over their mean of 1.3 eV). These defects' prefactors weren't tested, and nor was the harmonic approximation.", "lab_check": "We know of no measured barrier or rate that is surely this defect's, so these values are unchecked.", "cell": {"atoms": "In24 Ga24 Zn24 O96", "side_Å": 12.88, "film's_density_g/cm³": 5.88}, "site": "cell 5, site 112, an O that was chosen at random, apart from its cell's others", "charges": [{"charge": "−1", "start": {"it_is": "a fluoride ion", "its_anions": [{"atom": "F", "its_metals_(and_how_many_O_each_has)": "Zn at 1.96 Å (4 O), Zn at 2.05 Å (5 O)", "Bader_charge_e": -0.79}]}, "search": "21 relaxations at neighbouring places, 29 NEBs and 16 saddles, some of which may be the same", "hops": [{"hop": "F moves to another place", "its_move_Å": 2.61, "its_metals": {"kept": "none", "lost": "Zn2", "gained": "InGaZn"}, "saddles_on_the_way": 1, "film's_change": {"furthest_move": "F by 2.61 Å", "move_over_0.5_Å": "1 F, 2 O and 1 In", "bonds_broken": "1 In–O, 2 Ga–O and 1 Zn–O", "bonds_made": "1 Ga–O and 1 Zn–O"}, "saddle": {"its_unstable_mode_moves_most": "F", "its_anions": [{"atom": "F", "its_metals_(and_how_many_O_each_has)": "Zn at 2.10 Å (4 O), In at 2.27 Å (5 O)", "Bader_charge_e": -0.81}], "atoms_within_3.5_Å_of_the_moving_F_xyz": "F 0.00 0.00 0.00; Zn 0.24 1.99 0.63; In 1.41 -1.73 -0.43; O -0.60 -2.37 -0.64; O 1.07 1.98 -1.15; O 1.13 -1.52 1.72; Zn -1.06 -1.99 1.28; Zn -2.24 -1.27 -1.12; O -1.75 2.05 0.81; O 0.18 1.28 2.56; Ga 1.54 0.08 2.50; O 1.78 -1.24 -2.40; Ga -2.44 0.89 2.03; O -1.97 -0.85 2.53; Zn 0.32 -0.39 -3.41; O 2.92 0.95 1.63", "imaginary_wavenumber_cm⁻¹": 46}, "end": {"it_is": "a fluoride ion", "its_anions": [{"atom": "F", "its_metals_(and_how_many_O_each_has)": "In at 2.10 Å (5 O), Ga at 2.19 Å (4 O), Zn at 2.27 Å (4 O)", "Bader_charge_e": -0.8}]}, "end_over_the_start_eV": {"r²SCAN": 0.72, "HSE06": 0.64, "DD-PBE0": 0.63, "HISS": 0.55, "HSE06, relaxed": 0.62}, "barrier_eV": {"r²SCAN": 0.96, "HSE06": 0.94, "DD-PBE0": 0.95, "HISS": 0.96, "HSE06, relaxed": 0.93}, "barrier's_range_across_methods": {"eV": 0.03, "percent_of_their_mean": 3}, "zero-point_change_eV": 0.01, "rates": {"100 °C": {"prefactor_THz": 1.1, "log10_of_the_rate_per_second": {"r²SCAN": -0.9, "HSE06": -0.7, "DD-PBE0": -0.8, "HISS": -1.0, "HSE06, relaxed": -0.6}, "range_in_decades": 0.4}, "250 °C": {"prefactor_THz": 1.2, "log10_of_the_rate_per_second": {"r²SCAN": 2.8, "HSE06": 3.0, "DD-PBE0": 2.9, "HISS": 2.8, "HSE06, relaxed": 3.1}, "range_in_decades": 0.3}, "400 °C": {"prefactor_THz": 1.2, "log10_of_the_rate_per_second": {"r²SCAN": 4.9, "HSE06": 5.0, "DD-PBE0": 5.0, "HISS": 4.9, "HSE06, relaxed": 5.1}, "range_in_decades": 0.2}}}, {"hop": "F moves to another place", "its_move_Å": 3.27, "its_metals": {"kept": "Zn", "lost": "Zn", "gained": "Ga"}, "saddles_on_the_way": 1, "film's_change": {"furthest_move": "F by 3.27 Å", "move_over_0.5_Å": "1 F and 3 O", "bonds_broken": "1 In–O, 2 Ga–O and 1 Zn–O", "bonds_made": "2 In–O and 1 Ga–O"}, "saddle": {"its_unstable_mode_moves_most": "F", "its_anions": [{"atom": "F", "its_metals_(and_how_many_O_each_has)": "Ga at 1.89 Å (4 O), Zn at 1.89 Å (4 O)", "Bader_charge_e": -0.8}], "atoms_within_3.5_Å_of_the_moving_F_xyz": "F 0.00 0.00 0.00; Ga 1.39 1.06 0.70; Zn -1.43 -1.17 -0.39; O 2.38 -0.25 -0.32; O 0.03 2.33 0.89; O -2.42 0.07 0.95; O -0.18 -1.88 -2.03; O -0.22 -0.85 3.11; O -1.22 -2.98 0.41; In 1.98 -1.34 -2.20; Zn 2.53 -1.95 0.63; Ga -2.66 1.86 0.39; In -1.61 0.65 2.84; O 2.21 0.84 2.40; Zn 0.01 3.28 -0.87", "imaginary_wavenumber_cm⁻¹": 123}, "end": {"it_is": "a fluoride ion", "its_anions": [{"atom": "F", "its_metals_(and_how_many_O_each_has)": "Ga at 1.99 Å (4 O), Zn at 2.07 Å (4 O)", "Bader_charge_e": -0.82}]}, "end_over_the_start_eV": {"r²SCAN": 1.04, "HSE06": 1.12, "DD-PBE0": 1.12, "HISS": 1.18, "HSE06, relaxed": 1.08}, "barrier_eV": {"r²SCAN": 1.48, "HSE06": 1.52, "DD-PBE0": 1.51, "HISS": 1.51, "HSE06, relaxed": 1.52}, "barrier's_range_across_methods": {"eV": 0.05, "percent_of_their_mean": 3}, "zero-point_change_eV": 0.04, "rates": {"100 °C": {"prefactor_THz": 0.44, "log10_of_the_rate_per_second": {"r²SCAN": -8.3, "HSE06": -8.9, "DD-PBE0": -8.8, "HISS": -8.7, "HSE06, relaxed": -8.9}, "range_in_decades": 0.6}, "250 °C": {"prefactor_THz": 0.53, "log10_of_the_rate_per_second": {"r²SCAN": -2.5, "HSE06": -2.9, "DD-PBE0": -2.8, "HISS": -2.8, "HSE06, relaxed": -2.9}, "range_in_decades": 0.4}, "400 °C": {"prefactor_THz": 0.57, "log10_of_the_rate_per_second": {"r²SCAN": 0.7, "HSE06": 0.4, "DD-PBE0": 0.4, "HISS": 0.5, "HSE06, relaxed": 0.4}, "range_in_decades": 0.3}}}], "barriers_of_the_other_hops_that_were_found,_in_r²SCAN_at_the_lower_cutoff_eV": [1.88, 1.92, 2.01, 2.39, 2.47]}], "note_on_the_runs": "A run of rough relaxations has up to four, with the time of all and the steps of the longest.", "run_times": ["rough r²SCAN relaxations of a search, in our DFT code, 6 runs (169 atoms): 98 to 763 s each on 4 vCPUs (AMD EPYC).", "rough r²SCAN bands, with their saddles and descents, in our DFT code, 29 runs (169 atoms): 340 to 4,895 s each on 4 vCPUs (AMD EPYC, Intel Xeon).", "r²SCAN saddle search and single point, in our DFT code, 2 runs (169 atoms): 633 to 890 s each on 8 vCPUs (Intel Xeon).", "single points in HSE06, DD-PBE0, HISS, with the search for lower states, in our DFT code, 4 runs (169 atoms): 42 to 55 s each on one H100.", "HSE06 saddle search and single point, in our DFT code, 2 runs (169 atoms): 29 to 34 s each on one H100.", "r²SCAN relaxation and single point, in our DFT code, 2 runs (169 atoms): 258 to 466 s each on 8 vCPUs (AMD EPYC, Intel Xeon).", "HSE06 relaxation and single point, in our DFT code, 2 runs (169 atoms): 24 to 32 s each on one H100.", "the whole cell's rough r²SCAN force constants, by finite differences, in our DFT code, 3 runs (169 atoms): 210 to 228 s each on one H100."]}